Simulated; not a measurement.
{"title": "Ni dissolved in ordered Ti₂CN", "series": ["Guests in ordered Ti₂CN, between the sites", "Guests in ordered Ti₂CN, on the C site", "Guests in ordered Ti₂CN, on the N site", "Guests in ordered Ti₂CN, on the Ti site", "Ni in conducting nitrides, between the sites", "Ni in conducting nitrides, on a metal's site", "Ni in conducting nitrides, on a non-metal's site"], "method": "Plane-wave PAW DFT in our DFT code, in a neutral periodic cell of the ideal crystal, of fixed size, at 0 K, with no zero-point energy or spin–orbit coupling. The learned potential PET-OMat-S 1.0 proposed starting structures, and gives none of the values. r²SCAN relaxed them with quicker settings: a 2×2×2 k-mesh, a smearing of 0.2 eV, coarser grids, larger cores for a host's late metals, and plane waves that fade out around 390 eV. r²SCAN's energies are single points at those structures, on a 6×6×6 mesh (interpolated from a coarser one) with that cutoff at 510 eV and a search for lower electronic and magnetic states, and are extrapolated from a smearing of 0.1 eV to none. PBEsol, RPBE and optB86b-vdW gave single points on the coarse mesh, with spin only where r²SCAN has moments and with those structures stretched to each one's own lattice, and take r²SCAN's correction for the mesh.", "definitions": "A solution energy is that of putting one guest atom in the crystal, and is positive where that costs energy. The guest comes from face-centred cubic Ni, whose atoms' moments, in μB, are 0.7 in r²SCAN, 0.6 in PBEsol, 0.7 in RPBE and 0.6 in optB86b-vdW. A removed host atom joins its own pure element (hexagonal close-packed Ti; diamond; N₂ gas), so energies for different sites aren't for one equilibrium. A relaxation volume is by how much the defect would swell the crystal at a fixed shape (which the bulk modulus also assumes), from the cell's pressure. The strain energy is roughly what that swelling would take off the solution energy, and hasn't been taken off.", "known_errors": "These solution energies haven't been checked against measurements. In tests, a final mesh 1.6 times as dense moved 9 solution energies by 0.03 eV on average (0.9% of their size, and 0.06 eV at most). Cells of twice the size moved 15 solution energies by 0.05 eV on average (1.4% of their size, and 0.19 eV at most). VASP in our DFT code's place moved 9 solution energies by 0.01 eV on average (0.3% of their size, and 0.03 eV at most).", "host": {"name": "ordered Ti₂CN", "structure": "rock salt with C and N in the γ-LiFeO₂ order, as a model of the random alloy", "space_group": "I4_1/amd (141)", "r²SCAN lattice constants, Å": [4.272, 4.272, 8.582], "r²SCAN bulk modulus, GPa": 280, "supercell": "128 sites, at least 12.08 Å from their images", "formation energy, eV per atom": {"r²SCAN": -1.54, "PBEsol": -1.47, "RPBE": -1.24, "optB86b-vdW": -1.49}, "r²SCAN mean Bader charges, e": {"Ti": 1.83, "C": -1.9, "N": -1.76}}, "sites": {"on the Ti site": {"solution energy, eV": {"against pure Ti": {"r²SCAN": 4.67, "PBEsol": 5.16, "RPBE": 4.73, "optB86b-vdW": 5.05}}, "agreement": "r²SCAN, PBEsol, RPBE and optB86b-vdW put it from 4.67 to 5.16 eV, a spread of 10% of r²SCAN's value.", "in r²SCAN": {"guest's nearest atoms' distances, Å": {"C": [2.09, 2.14, 2.14], "N": [2.19, 2.19, 2.27]}, "guest's Bader charge, e": 0.93, "guest's Bader volume, Å³": 8.8, "guest's moment, μB": 1.33, "relaxation volume, Å³": -0.7, "those distances in the perfect crystal, Å": {"C": [2.12, 2.14, 2.14], "N": [2.14, 2.14, 2.17]}, "guest's distance from the site, Å": 0.07, "largest move of a host atom, Å": 0.05, "strain energy of the fixed cell, eV": 0.0, "atoms around the guest (x y z from it, Å)": "C 0.00 0.00 2.09; C 0.00 2.14 -0.10; C 0.00 -2.14 -0.10; N 2.18 0.00 -0.10; N -2.18 0.00 -0.10; N 0.00 0.00 -2.27; Ti 0.00 2.12 2.00; Ti 0.00 -2.12 2.00; Ti -2.13 0.00 2.06; Ti 2.13 0.00 2.06; Ti 2.13 2.11 -0.11; Ti 2.13 -2.11 -0.11; Ti -2.13 2.11 -0.11; Ti -2.13 -2.11 -0.11; Ti 0.00 -2.11 -2.21; Ti 0.00 2.11 -2.21; Ti 2.12 0.00 -2.25; Ti -2.12 0.00 -2.25"}}, "on the C site": {"solution energy, eV": {"against pure C": {"r²SCAN": 3.78, "PBEsol": 3.31, "RPBE": 3.38, "optB86b-vdW": 3.33}}, "agreement": "r²SCAN, PBEsol, RPBE and optB86b-vdW put it from 3.31 to 3.78 eV, a spread of 12% of r²SCAN's value.", "in r²SCAN": {"guest's nearest atoms' distances, Å": {"Ti": [2.27, 2.27, 2.27, 2.27, 2.3, 2.3]}, "guest's Bader charge, e": -1.13, "guest's Bader volume, Å³": 14.5, "guest's moment, μB": 0.0, "relaxation volume, Å³": 7.3, "those distances in the perfect crystal, Å": {"Ti": [2.12, 2.12, 2.14, 2.14, 2.14, 2.14]}, "guest's distance from the site, Å": 0.0, "largest move of a host atom, Å": 0.18, "strain energy of the fixed cell, eV": 0.04, "atoms around the guest (x y z from it, Å)": "Ti 0.00 -2.27 0.00; Ti 0.00 2.27 0.00; Ti -2.27 0.00 -0.01; Ti 2.27 0.00 -0.01; Ti 0.00 0.00 2.30; Ti 0.00 0.00 -2.30; C 0.00 -2.14 2.14; C 0.00 2.14 2.14; C -2.14 0.00 -2.15; C 2.14 0.00 -2.15; N -2.15 -2.15 0.00; N -2.15 2.15 0.00; N 2.15 -2.15 0.00; N 2.15 2.15 0.00; N 0.00 -2.15 -2.16; N 0.00 2.15 -2.16; N -2.15 0.00 2.16; N 2.15 0.00 2.16"}}, "on the N site": {"solution energy, eV": {"against pure N": {"r²SCAN": 5.65, "PBEsol": 5.43, "RPBE": 4.66, "optB86b-vdW": 5.36}}, "agreement": "r²SCAN, PBEsol, RPBE and optB86b-vdW put it from 4.66 to 5.65 eV, a spread of 18% of r²SCAN's value.", "in r²SCAN": {"guest's nearest atoms' distances, Å": {"Ti": [2.29, 2.29, 2.3, 2.3, 2.31, 2.31]}, "guest's Bader charge, e": -1.05, "guest's Bader volume, Å³": 14.3, "guest's moment, μB": 0.0, "relaxation volume, Å³": 9.3, "those distances in the perfect crystal, Å": {"Ti": [2.14, 2.14, 2.14, 2.14, 2.17, 2.17]}, "guest's distance from the site, Å": 0.0, "largest move of a host atom, Å": 0.17, "strain energy of the fixed cell, eV": 0.06, "atoms around the guest (x y z from it, Å)": "Ti 0.00 0.00 -2.29; Ti 0.00 0.00 2.29; Ti 0.00 2.30 0.00; Ti 0.00 -2.30 0.00; Ti 2.31 0.00 0.00; Ti -2.31 0.00 0.00; C 2.14 2.14 0.00; C -2.15 2.14 0.00; C 2.14 -2.15 0.00; C -2.15 -2.14 0.00; C 0.00 2.15 -2.16; C 0.00 -2.15 -2.16; C 2.15 0.00 2.16; C -2.15 0.00 2.16; N 0.00 2.15 2.17; N 0.00 -2.15 2.17; N 2.16 0.00 -2.17; N -2.16 0.00 -2.17"}}, "added, as an interstitial": {"solution energy, eV": {"r²SCAN": 5.24, "PBEsol": 5.24, "RPBE": 5.1, "optB86b-vdW": 5.23}, "agreement": "r²SCAN, PBEsol, RPBE and optB86b-vdW put it from 5.10 to 5.24 eV, a spread of 3% of r²SCAN's value.", "in r²SCAN": {"form": "The guest lies off the sites, 1.83 Å from the nearest.", "guest's nearest atoms' distances, Å": {"C": [1.92, 1.92], "N": [1.92, 1.93], "Ti": [2.16, 2.16, 2.18, 2.18]}, "guest's Bader charge, e": 0.2, "guest's Bader volume, Å³": 8.0, "guest's moment, μB": 0.0, "relaxation volume, Å³": 16.0, "atoms around the guest (x y z from it, Å)": "C -1.09 1.13 1.11; C 1.10 1.13 -1.10; N -1.13 -1.09 -1.12; N 1.13 -1.09 1.12; Ti -1.29 -1.19 1.26; Ti 1.29 -1.19 -1.26; Ti -1.21 1.32 -1.24; Ti 1.21 1.32 1.24", "strain energy of the fixed cell, eV": 0.18}}}, "run_times": ["r²SCAN relaxation of the perfect supercell, in our DFT code (128 atoms): 63 s on 16 vCPUs (AMD EPYC).", "r²SCAN single points at the full cutoff, on the fine mesh with a search for lower electronic states, and on the coarse mesh, in our DFT code, 5 runs (128 to 129 atoms): 766 to 2,922 s each on 16 vCPUs (AMD EPYC, Intel Xeon).", "single points in PBEsol, RPBE, optB86b-vdW, in our DFT code, 5 runs (128 to 129 atoms): 143 to 939 s each on 8 vCPUs (AMD EPYC).", "relaxations of a reference crystal or molecule in each functional, in our DFT code, 10 runs (1 to 8 atoms): 5 to 119 s each on 8 vCPUs (AMD EPYC).", "a search for single sites' forms with the learned potential PET-OMat-S 1.0, which only proposes structures, 3 runs (128 atoms): 56 to 108 s each on 4 vCPUs (AMD EPYC).", "r²SCAN relaxations of one site, in our DFT code, 3 runs (128 atoms): 168 to 411 s each on 8 vCPUs (AMD EPYC, Intel Xeon).", "a search for forms and paths with the learned potential PET-OMat-S 1.0, which only proposes structures (129 atoms): 358 s on 8 vCPUs (Intel Xeon).", "a stretch of the search for the lowest path, which is many r²SCAN relaxations and elastic bands, in our DFT code (129 atoms): 1,914 s on 16 vCPUs (AMD EPYC).", "r²SCAN single points at the full cutoff, on the fine mesh with a search for lower electronic states, and on the coarse mesh, in our DFT code, 2 runs (129 atoms): 448 to 466 s each on 32 vCPUs (AMD EPYC).", "single points in HSE06, in our DFT code (129 atoms): 47 s on one H200."]}